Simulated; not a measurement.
{"formula": "Fr3NaCl4", "space_group": "Amm2", "property": "Bader charges", "method": {"name": "r²SCAN+rVV10, with Bader's analysis of the density", "program": "our DFT code", "known_error": "In our tests on over 100 crystals, our DFT code's and VASP's mean charges of an element differed by 0.01 e in the median, and by about 0.3 e at most, in perchlorates, where our DFT code's match a calculation with all the electrons."}, "notes": ["A Bader charge is not an oxidation state: in a salt it's usually smaller, and in an alloy it also counts how the atoms share the space.", "Our own script averages the atoms' charges, and gives any maximum of the density on a bond between two like atoms of a non-metal or metalloid to those atoms.", "The values leave out spin–orbit coupling.", "The remaining notes are on the crystal's structure and ground state.", "Nearly all the compounds of Fr from which the hull is built are copies of like elements' compounds, so a missing competing phase is likelier than usual.", "The gap of a halide in r²SCAN+rVV10 is typically 25 to 35% too narrow, by our tests.", "With spin–orbit coupling a gap in r²SCAN+rVV10 is usually too narrow, so it needn't be nearer the real one than the gap without."], "structure": {"cell": {"a": 10.777, "b": 4.334, "c": 12.833}, "sites": [["Fr", "2a", 0, 0, 0], ["Fr", "4c", 0.2606, 0, 0.231], ["Na", "2b", 0.5, 0, 0.452], ["Cl", "2a", 0, 0, 0.73], ["Cl", "2b", 0.5, 0, 0.8205], ["Cl", "4c", 0.2643, 0, 0.5114]], "relaxed_in": "r²SCAN+rVV10", "starting_structure": "a guess, made by putting other elements into another crystal's structure, with its cell estimated from like compounds, by learned potentials and a fit to DFT's volumes"}, "values": {"mean_charges_e": {"Fr": 0.86, "Na": 0.88, "Cl": -0.86}, "mean_basin_volumes_Å3": {"Fr": 41.8, "Na": 10.1, "Cl": 38.0}}, "ground_state": {"method": "r²SCAN+rVV10", "program": "our DFT code", "energy_above_hull_meV_per_atom": 79, "magnetic_order": "none"}, "notes_on_the_results": {"notes": ["The basins leave out 4% of the cell, where the density is under 0.001 electrons per bohr³."]}, "run_times": {"this_property": ["Our DFT code, r²SCAN+rVV10 single point with Bader charges (8 atoms, 144 k-points): 49 s on 4 vCPUs (Intel Xeon)."]}}